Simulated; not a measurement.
{"property": "local vibrational modes of a defect", "host": "β-Si₃N₄", "formula": "Si3N4", "defect": "O on a site of N paired with an interstitial O", "symbol": "O_N–O_i", "charge": "-1", "space_group_of_the_host": "P6_3/m", "series": ["Local modes of O on a site of N paired with another defect, in β-Si₃N₄", "Local modes of O_N–O_i in β-Si₃N₄, by charge", "Local modes of O_N–O_i(-1) across hosts"], "method": "Every value is calculated by DFT, and not measured, in the plane-wave PAW program VASP 6.6.1, and is in the meta-GGA r²SCAN unless it's under another method's name. The cell has 84 sites, on the lattice of r²SCAN in our DFT code, with one mean-value k-point, a cutoff of 500 eV and the PAW files N_GW_new, O_GW_new and Si. Its charge has a uniform background, and its forces no correction for that. Each run began with a rough one in PBEsol, from neutral atoms, whose mismatch in charge can set off a BRMIX warning there. The form and spin that it starts from were the lowest at this charge in HSE06, in a search of many sites, shapes and spins in our DFT code, on an earlier build, in which this charge is stable for some Fermi levels. That leaves out states whose carrier spreads into the host's bands. Such a search misses a lower form in about 4% of cases. r²SCAN relaxed that start, and moved each light atom (O#2 and O#1) by ±0.02 Å along three axes. The other force constants began as the perfect supercell's in r²SCAN, with guessed springs for new bonds. Those that a local mode needs were then calculated, by further moves along it, until at least 95% of it lay along calculated moves. That analysis is by our own code. To compare methods, the screened hybrid HSE06 and the GGAs PBEsol and RPBE were each set to relax the defect in that cell, and to move one light atom there along its stiffest axis. All keep that one lattice. Each method's own would change its values. There is no dispersion term, spin–orbit coupling, temperature or zero-point expansion of the lattice.", "lab_check": "For modes of heavier atoms, r²SCAN passed a check against 45 measured lines in semiconductors, with none in an oxide. It found no mode for one. Its harmonic values of the rest were 2.0% off on average and 9% at worst, and its changes between defects in one host were 8% off, with the right sign in 269 of the 270 that were over 3%. HSE06 was about 2% off, and PBEsol and RPBE 3 to 4% too low. Over both H and heavier atoms, 45 isotope shifts were 4.6% off. Most of the measured lines were read in abstracts, reviews and tables, and no mode in a gap of the host's bands was among them.", "known_error": "In 95 defects in oxides, nitrides and other crystals with wide gaps, a cell of about twice this size changed local modes by 0.5% on average and 2.6% at most, but for one that relaxed otherwise. A 2×2×2 k-mesh changed those of about 120 defects by 0.2% on average and 3% at most. Harder PAW files at 950 eV changed 115 defects' modes by 0.5% on average and 7% at most. Moving every atom changed three defects' by at most 0.2%. A mode near a band's edge can count as local in one cell and not in another, and one can be missed if it's weakly localised, above all in a gap, or if it lies mostly on a displaced neighbour. Under 1,000 cm⁻¹ HSE06's values, which come from its forces, are now and then rough. ", "definitions": "A local mode here lies outside the perfect crystal's phonon bands (over 1% above their top, or in a gap and 2.5% clear of them), and has at least 30% of its kinetic energy on the light atoms and their neighbours. The defect's other atoms may have modes of their own, which are given apart, and only where they were calculated and lie over 2% above the bands. The point group is that of the atoms within about 3 Å of the defect, to 0.05 Å. Modes that it makes degenerate are given as one, at their mean, since the cell's shape and its k-points can split them, and can lower the point group too. Wavenumbers are harmonic unless they're called anharmonic, and are for each element's commonest isotope. Whether a mode shows in infrared absorption or Raman scattering isn't calculated. A light atom's force constants and own wavenumbers are with every other atom held, along its three principal axes, and aren't lines of a spectrum. Its quartiles are those of the wavenumbers among which its kinetic energy along that axis is shared once all atoms move. Inside the host's bands these are rough, since they rest mostly on the perfect crystal's force constants, and are no sharp lines. A small v is a vacancy.", "notes": ["In the search r²SCAN preferred a somewhat different structure, so in r²SCAN this one may be metastable."], "structure_in_r²SCAN": {"shape": "One Si lies between the sites, with 1 O at 1.60 Å and 3 N at 1.73 to 1.76 Å. One O lies between the sites, with 2 Si at 1.60 to 1.97 Å. One O lies on a 3-fold site of N, with 2 Si at 1.64 Å. A 4-fold site of Si is empty, 1.23 Å from the Si, 2.83 Å from the O and 1.93 Å from the O.", "point_group": "Cs", "atoms_Å": {"O#1": "0.000 0.000 0.000", "O#2": "3.933 -2.684 -0.007", "Si#3": "1.345 -0.867 -0.012", "Si#4": "3.586 -4.290 -0.011", "Si#5": "5.375 -1.894 -0.011", "Si#6": "-0.179 1.964 -0.007"}, "largest_force_left_eV/Å": 0.007}, "electrons_in_r²SCAN": {"net_spin_μB": 0, "least_gap_within_one_spin_at_the_k_point_eV": 5.28, "energies_of_other_net_spins_above_it_unrelaxed_eV": {"2 μB": 5.34}}, "top_of_the_host's_phonon_bands_in_r²SCAN": "1121 cm⁻¹, from the force constants of a perfect cell of 168 sites. Those lack the long-range field of the longest longitudinal optical waves, which may lie higher, or in a gap. Without that field a gap among the optical bands can also close, and a mode in it then isn't listed.", "local_modes": "In r²SCAN none was found about O#2 and O#1, whose motion is shared among the host's own modes, or only weakly localised.", "light_atoms_in_r²SCAN": [{"atom": "O#2", "neighbours_Å": {"Si#4": 1.642, "Si#5": 1.645}, "angle_between_them_°": 131, "principal_axes": [{"axis": "-0.60 -0.80 0.00", "force_constant_eV/Å²": 44.9, "own_wavenumber_cm⁻¹": 874, "quartiles_cm⁻¹": [900, 940, 1020]}, {"axis": "-0.80 0.60 0.00", "force_constant_eV/Å²": 16.0, "own_wavenumber_cm⁻¹": 521, "quartiles_cm⁻¹": [300, 480, 680]}, {"axis": "0.00 0.00 1.00", "force_constant_eV/Å²": 7.74, "own_wavenumber_cm⁻¹": 363, "quartiles_cm⁻¹": [290, 330, 390]}]}, {"atom": "O#1", "neighbours_Å": {"Si#3": 1.601, "Si#6": 1.972}, "angle_between_them_°": 128, "principal_axes": [{"axis": "-0.85 0.52 0.00", "force_constant_eV/Å²": 39.5, "own_wavenumber_cm⁻¹": 819, "quartiles_cm⁻¹": [330, 950, 960]}, {"axis": "0.52 0.85 -0.02", "force_constant_eV/Å²": 11.6, "own_wavenumber_cm⁻¹": 445, "quartiles_cm⁻¹": [230, 370, 580]}, {"axis": "0.01 0.01 1.00", "force_constant_eV/Å²": 5.78, "own_wavenumber_cm⁻¹": 314, "quartiles_cm⁻¹": [150, 160, 400]}]}], "own_wavenumber_of_O#2_along_its_stiffest_axis": {"by_method_cm⁻¹": {"r²SCAN": 874, "HSE06": 879, "PBEsol": 853, "RPBE": 851}, "methods'_range_as_%_of_their_mean": 3.3}, "bonds_by_method_Å": {"mean from O#2 to Si#4 and Si#5": {"r²SCAN": 1.644, "HSE06": 1.642, "PBEsol": 1.65, "RPBE": 1.653}, "O#1–Si#3": {"r²SCAN": 1.601, "HSE06": 1.602, "PBEsol": 1.614, "RPBE": 1.612}}, "host_crystal": {"primitive_cell_Å": ["0.0000 0.0000 -2.9061", "3.8027 -6.5865 0.0000", "-7.6055 0.0000 0.0000"], "supercell_matrices": {"84 sites": [[2, 1, 0], [2, -1, -1], [-2, 0, -1]]}}, "run_times": ["r²SCAN relaxation, force constants and local modes, in VASP, in the small cell (85 atoms): 1,337 s on 16 vCPUs (Intel Xeon).", "HSE06 relaxation and displacements, in VASP, in the small cell (85 atoms): 1,171 s on 16 vCPUs (Intel Xeon).", "PBEsol relaxation and displacements, in VASP, in the small cell (85 atoms): 240 s on 16 vCPUs (Intel Xeon).", "RPBE relaxation and displacements, in VASP, in the small cell (85 atoms): 395 s on 16 vCPUs (AMD EPYC).", "r²SCAN single point at another spin, in VASP, in the small cell (85 atoms): 142 s on 16 vCPUs (AMD EPYC)."]}